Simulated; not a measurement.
{"formula": "YPSe4", "space_group": "P2_1/c", "property": "orbital make-up of the electronic states", "method": {"name": "r²SCAN+rVV10, with Löwdin's projections of the states", "program": "our DFT code", "known_error": "In our tests on 61 crystals, our DFT code and VASP agreed within 0.05 eV on a centre and 1 point on a share nine times in ten, but another choice of orbitals often changes a share by 10 to 60% of itself, and typically moves a centre by 0.1 eV, or by 0.3 for an early metal's d and 0.7 for a metal's p."}, "notes": ["Our DFT code projects the states on free atoms' orbitals, made orthogonal by Löwdin's method, and our own script averages over energy, so counts and shares are approximate.", "A shell's centre is the mean energy of the middle 80% of its filled states, over all its element's atoms, and its marks are the means around their 10% and 90% points. Its count includes its share of the bonds, so a formally empty shell has one too.", "Energies are from the valence-band top, and states are counted down to −17 eV. A shell may have gaps between its marks, so its centre is a mean and needn't be a level. Weight in a distant band can pull a mark far out, and the centre too.", "The shares of the highest filled and the lowest empty state are means over any states that are degenerate with them. Those within 0.3 eV can differ, since a flatter band nearby can outweigh that state.", "The rest of the states lies in shells that aren't named, such as most elements' outer s, or in no orbital, as between the atoms. Most metals' empty p shells aren't projected on, so their neighbours' counts and shares take in part of that weight.", "The d shell of Y is wide enough to take in part of the neighbours' states, so its weight in the filled states can be too high.", "These states are calculated without spin–orbit coupling, which would split Se 4p.", "The remaining notes are on the crystal's structure and ground state.", "The gap in r²SCAN+rVV10 is typically 20 to 30% too narrow, by our tests."], "values": {"filled_shells": {"Y 4d": {"electrons_per_atom": 1.7, "centre_eV": null, "lower_mark_eV": null, "upper_mark_eV": -0.8}, "P 3p": {"electrons_per_atom": 2.9, "centre_eV": null, "lower_mark_eV": null, "upper_mark_eV": -3.9}, "Se 4p": {"electrons_per_atom": 4.4, "centre_eV": -2.22, "lower_mark_eV": -5.4, "upper_mark_eV": -0.6}}, "shares_within_0.3_eV_of_the_valence_band_top_percent": {"Se 4p": 93, "Y 4d": 3, "P 3p": 1, "the rest": 3}, "shares_within_0.3_eV_of_the_conduction_band_bottom_percent": {"Se 4p": 39, "Y 4d": 30, "P 3p": 1, "the rest": 30}, "shares_of_the_highest_filled_state_percent": {"Se 4p": 95, "Y 4d": 2, "P 3p": 1, "the rest": 2}, "shares_of_the_lowest_empty_state_percent": {"Se 4p": 40, "Y 4d": 27, "the rest": 33}}, "structure": {"cell": {"a": 8.605, "b": 6.787, "c": 13.19, "beta": 122.5}, "sites": [["Y", "4e", 0.0602, 0.1738, 0.1663], ["P", "4e", 0.2044, 0.227, 0.4665], ["Se", "4e", 0.0903, 0.7383, 0.5917], ["Se", "4e", 0.2442, 0.5515, 0.8943], ["Se", "4e", 0.2607, 0.0494, 0.8676], ["Se", "4e", 0.3817, 0.2513, 0.66]], "relaxed_in": "r²SCAN+rVV10", "starting_structure": "a guess, made by putting other elements into another crystal's structure, and relaxing or resizing it with learned potentials"}, "ground_state": {"method": "r²SCAN+rVV10", "program": "our DFT code", "energy_above_hull_meV_per_atom": 0, "magnetic_order": "none"}, "notes_on_the_results": {"notes": ["Part of Y 4d lies far down, among the s bands, which pull its lower mark down to −11.4 eV, and can pull its centre too, which comes out at −3.00 eV, so neither is given as a value.", "Part of P 3p lies far down, among the s bands, which pull its lower mark down to −12.9 eV, and can pull its centre too, which comes out at −6.60 eV, so neither is given as a value."]}, "run_times": {"this_property": ["Our DFT code, r²SCAN+rVV10 single point with density of states (24 atoms, 36 k-points, 280-point k-mesh for the density of states): 87 s on 16 vCPUs (AMD EPYC)."]}}